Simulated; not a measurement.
{"series": "The size of Os on a site of Ge in crystals with a gap, at the charge 0", "what_changes": "the host", "about": "These values are gathered from the members' own records, and the series may have further members that aren't given here. A pair of members is compared in the methods that have both. The methods disagree on it if two put it in opposite orders, each by more than any stated margin, and it's otherwise too close to tell if one is within that margin. Signs are counted likewise. A percentage is null where the mean size is within the margin. Agreement between methods doesn't show that they're right.", "quantities": [{"quantity": "the relaxation volume, in Å³", "methods_and_checks": ["Plane-wave PAW DFT, from supercells' stresses, with each method on its own lattice. Against measurements, and as a share of their mean size, HSE06 missed the volumes of 12 dopants in Si, Ge, GaAs and diamond by 20% on average, the pressure shifts of 16 levels in Si, Ge, GaAs and InP by 19%, and the traceless dipoles of 6 defects in Si and diamond by 26%, with every clear sign right. Most of those levels' shifts are largely the band's own. No other host was checked, and so no oxide or nitride."], "members": [{"member": "germanium", "note": "This volume may depend on the supercell."}, {"member": "rutile GeO2", "HSE06": 5.0, "DD-r²SCAN": 5.3, "r²SCAN": 5.4}]}]}